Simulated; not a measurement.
{"reaction": "Ru(EtCp)2 + Si(NH2)4 → Ru(NHSi(NH2)3)(EtCp) + EtCpH", "site": "Si(NH2)4 stands for an amino group. The surface is silicon nitride.", "what": "Exchange. It breaks Ru–C and H–N, and makes Ru–N and H–C.", "abbreviations": {"EtCpH": "1-ethylcyclopentadiene, C7H10", "EtCp": "ethylcyclopentadienyl, C7H9"}, "about": "In area-selective deposition, unwanted growth often starts at a few sites or flaws of the surface that should stay bare. This is one first reaction at such a site, of a precursor, a fragment of one, an inhibitor, a co-reactant or a by-product. The second reactant is a small molecule that stands for one site of a surface, and its other groups only cap the bonds that would go on into the solid. It's free in the gas, so it lacks the solid's stiffness, crowding and neighbouring sites, and a cap that bends round and binds can set a value or a trend. Each molecule is taken as a monomer, though some dimerise, as many of Al's do. The entropies and rates are those of two free molecules, so they don't give a chance of sticking to a surface. The reaction was listed by rule, so the same pair may react faster in another way, and its molecules may never have been made. A complex may be held by a cap, and needn't be the lowest. Formulas show which atoms were joined at the start, and no multiple bonds.", "method": {"program": "PySCF 2.15.1, in Gaussian basis sets with density fitting. Elements beyond Kr have scalar-relativistic core potentials, and lighter ones no relativity.", "search": "The learned potential OrbMol-v2 searched each molecule's shapes, conformers and spins. It sought the path from random guesses with the bonds half made, and by drawing the free molecules together, and followed each saddle down on both sides. Isomers of one complex are taken to interconvert freely.", "structures": "The lowest few forms of each molecule and the lowest path's saddles were relaxed in ωB97X-D3(BJ), in def2-TZVP with def2-SVP on C and H. So were that path's intermediates, and the reactants' complex and the deepest one where the potential binds them by over 34 kJ/mol, in one whole spin. That functional also gave the harmonic vibrations (by finite differences), the dipoles, the Mayer bond orders and the Hirshfeld charges, whose free atoms are spherical, spin-restricted Hartree–Fock ones.", "energies": "Single points on those structures in def2-TZVPD, with no counterpoise correction. ωB97M-V is the main method, and each molecule has the spin that is lowest in it. Open shells are unrestricted, and so is a singlet saddle, pair's complex or molecule with a partly filled d shell, where ωB97X-D3(BJ) finds that lower. Those states were tested for stability only in that functional, from which the others start. The d⁰ molecules of Cr, Ru and Os were tested too, unless a doubt says otherwise, but are taken as open shells only where all four functionals prefer that by 8 kJ/mol or more, since exact exchange favours it. Other singlet molecules are restricted and untested. r²SCAN has no exact exchange, and usually puts barriers too low. Spin–orbit coupling is left out, but for the levels of free O, OH and halogen atoms, which are from separate first-order PBE0 runs in our DFT code.", "thermal_terms": "Ideal gases at 1 bar, of rigid rotors with unscaled harmonic vibrations, each in one conformer. The entropy of modes under about 100 cm⁻¹ is damped by Grimme's formula. All the methods share these terms.", "rates": "Transition-state theory from the free reactants over each saddle, with Eckart's tunnelling. That is in series with their meeting, as hard spheres 5 Å across, and with the products' parting, by detailed balance with such a meeting (or for a single product, with its falling apart at kT/h). They're forward rates, in the limit of high pressure, with any complex in a steady state. An error of 10 kJ/mol changes one eightfold at 300 °C. The shared entropies' error can be tenfold too, and isn't in the spread."}, "known_errors": ["Against measurements on small molecules, ωB97M-V missed three of our five marks. Its reaction enthalpies are off by 7 kJ/mol on average (8%) in 27 cases with no transition metal, which passed, and by 20 (24%) in 14 with one, which missed. Its 16 rates of abstraction are off threefold on average, which passed. Its 12 other rates are off twentyfold, and their changes between like cases by 106%, which missed. The worst are its only two of transition metals: Ti(NMe2)4 with NH3 is ten million times too slow, for no known reason, and Fe(CO)4 with H2, which changes spin, 20,000 times too fast. Its 20 activation energies are off by 7 kJ/mol (42%), which missed. In that order CCSD(T), which lacks that Ti case, is off by 6%, 16%, elevenfold, eightfold and 21%. Four more cases have no calculated rate. Nearly all the rates are of silanes and germanes, and none is of Mo, W, Ru, Rh or Ir, nor of an exchange between centres, a silylation, an addition to an oxo or a transfer of O.", "In 47 random cases with a rate, most of them small, a separate search from other random starts gave one over ten times higher in 1 (2%), by 300,000 times, and over ten times lower in 2.", "DFT refines only the potential's lowest saddle for a stage, unless that fails. ", "No site's model was checked against a measurement on a surface. So a small difference between two sites may be chance."], "molecules": {"Ru(EtCp)2": {"spin": "singlet", "reacting_bonds": ["Ru–C 2.16 Å, order 0.49; summed over that group's 5 donor atoms, 2.42"], "charges_e": ["Ru +0.30"], "dipole_D": 0.2, "symmetry_number": 2}, "Si(NH2)4": {"spin": "singlet", "reacting_bonds": ["H–N 1.01 Å, order 0.95"], "dipole_D": 0.01, "symmetry_number": 4}, "Ru(NHSi(NH2)3)(EtCp)": {"spin": "singlet", "reacting_bonds": ["Ru–N 1.97 Å, order 0.65"], "charges_e": ["Ru +0.30"], "dipole_D": 2.14, "symmetry_number": 1}, "EtCpH": {"spin": "singlet", "reacting_bonds": ["H–C 1.11 Å, order 0.92"], "dipole_D": 0.76, "symmetry_number": 1}}, "reaction_enthalpy_at_298_K_kJ_mol": {"ωB97M-V": 208.3, "PW6B95-D3(BJ)": 209.6, "PBE0-D3(BJ)": 205.5, "r²SCAN-D4": 197.8, "range": "11.8 kJ/mol, 6% of their mean size", "signs": "agree"}, "of_which_zero_point_kJ_mol": -3.1, "reaction_entropy_at_298_K_J_mol_K": 39.5, "ωB97M-V_reaction_free_energy_at_1_bar_kJ_mol": {"100 °C": 194.1, "200 °C": 191.0, "300 °C": 188.2, "400 °C": 185.4}, "paths": [{"whole_spin": "singlet", "tries": 248, "path": "The lowest found. A lower one may exist.", "stages": [{"saddle_between": "the reactants' complex and the products' complex, by descents on the potential, whose saddle is like this one", "imaginary_mode_cm-1": "1300i", "enthalpy_over_the_free_reactants_at_298_K_kJ_mol": {"ωB97M-V": 195.0, "PW6B95-D3(BJ)": 196.0, "PBE0-D3(BJ)": 176.9, "r²SCAN-D4": 166.9, "range": "29.1 kJ/mol, 16% of their mean size", "signs": "agree"}, "of_which_zero_point_kJ_mol": -8.5, "entropy_at_298_K_J_mol_K": -189.3, "parting": ["Ru–C 2.38 Å, order 0.45; summed over that group's 5 donor atoms, 0.91", "H–N 1.39 Å, order 0.30"], "forming": ["Ru–N 2.15 Å, order 0.47", "H–C 1.32 Å, order 0.58"], "other_bonds_between_the_two": ["Ru–N 2.19 Å, order 0.41"], "charge_on_the_first_reactants_atoms_e": -0.01, "structure_Å": "Ru 0.00 0.00 0.00; C -3.08 -2.07 0.29; H -2.52 -2.98 0.01; H -4.11 -2.38 0.52; H -2.62 -1.66 1.20; C -3.05 -1.04 -0.84; H -3.62 -0.15 -0.54; H -3.57 -1.44 -1.73; C -1.66 -0.61 -1.24; C -1.25 0.73 -1.57; H -1.88 1.62 -1.47; C 0.11 0.72 -2.03; H 0.67 1.58 -2.38; C 0.56 -0.65 -1.96; H 1.54 -1.01 -2.26; C -0.53 -1.45 -1.49; H -0.49 -2.53 -1.33; C 1.90 1.84 5.03; H 2.28 1.68 6.05; H 2.64 1.45 4.32; H 1.82 2.93 4.87; C 0.54 1.16 4.83; H -0.17 1.54 5.58; H 0.62 0.08 5.05; C -0.06 1.34 3.46; C -1.21 0.56 2.99; H -2.00 0.22 3.66; C -1.49 1.07 1.65; H -2.44 0.92 1.12; C -0.47 1.95 1.27; H -0.51 2.66 0.45; C 0.40 2.13 2.44; H 1.27 2.79 2.48; N 2.64 -1.53 3.08; H 2.17 -1.23 3.92; H 3.64 -1.53 3.17; Si 1.86 -1.33 1.56; N 0.16 -1.31 1.69; H -0.31 -2.21 1.60; H -0.54 -0.50 2.57; N 2.65 -2.42 0.50; H 2.33 -2.51 -0.45; H 2.94 -3.31 0.87; N 2.03 0.26 0.78; H 2.76 0.33 0.09; H 2.05 1.05 1.40"}], "lowest_complexes_found": [{"what": "the products' complex", "enthalpy_over_the_free_reactants_at_298_K_kJ_mol": {"ωB97M-V": 156.8, "PW6B95-D3(BJ)": 163.0, "PBE0-D3(BJ)": 150.5, "r²SCAN-D4": 139.3, "range": "23.7 kJ/mol, 16% of their mean size", "signs": "agree"}, "entropy_at_298_K_J_mol_K": -182.3, "parting": ["Ru–C 2.16 Å, order 0.64; summed over that group's 5 donor atoms, 1.38", "H–N 2.38 Å, order 0.02"], "forming": ["Ru–N 2.12 Å, order 0.55", "H–C 1.10 Å, order 0.89"], "other_bonds_between_the_two": ["Ru–N 2.16 Å, order 0.47"], "charge_on_the_first_reactants_atoms_e": 0.16}]}], "rates": {"°C": [100, 200, 300, 400], "log10_rate_constant_cm3_per_molecule_and_s": {"ωB97M-V": [-43.7, -37.8, -34.0, -31.2], "PW6B95-D3(BJ)": [-43.8, -37.9, -34.1, -31.3], "PBE0-D3(BJ)": [-41.1, -35.8, -32.3, -29.8], "r²SCAN-D4": [-39.8, -34.7, -31.4, -29.1], "range": [4.0, 3.2, 2.7, 2.2]}, "ωB97M-V_log10_chance_per_collision": [-34.1, -28.3, -24.5, -21.8], "ωB97M-V_limited_at_300_°C_by": "a saddle", "ωB97M-V_tunnelling_factor_at_the_highest_saddle": [1.0, 1.0, 1.0, 1.0]}, "doubts": ["Some of these results are doubtful; see the notes after them."], "notes_on_the_results": {"doubts": ["In the product the new group has bent back and binds the metal again (Ru–N 2.21 Å, order 0.38), which lowers its enthalpy and entropy. A surface may not allow that, unless it's by a neighbouring group of the site itself.", "The highest saddle is also held by another of the model's groups (Ru–N 2.19 Å, order 0.41). Unless that is a neighbouring group of the site itself, a surface may not offer it, so the saddle may lie too low."]}, "run_times": ["search over shapes, conformers and spins, with the learned potential OrbMol-v2, 2 runs (29 to 33 atoms): 110 to 310 s each on 16 vCPUs (AMD EPYC, Intel Xeon).", "ωB97X-D3(BJ) relaxations and vibrations, and single points in four functionals, in PySCF, 2 runs (29 to 33 atoms): 4,807 to 8,968 s each on 16 vCPUs (AMD EPYC).", "search over shapes, conformers and spins, with the learned potential OrbMol-v2, 2 runs (13 to 17 atoms): 39 to 44 s each on 4 vCPUs (AMD EPYC).", "ωB97X-D3(BJ) relaxations and vibrations, and single points in four functionals, in PySCF (13 atoms): 249 s on 8 vCPUs (AMD EPYC).", "ωB97X-D3(BJ) relaxations and vibrations, and single points in four functionals, in PySCF (17 atoms): 633 s on 4 vCPUs (AMD EPYC).", "search for a reaction's path, with the learned potential OrbMol-v2 (46 atoms): 4,116 s on 16 vCPUs (AMD EPYC).", "ωB97X-D3(BJ) saddle search and vibrations, and single points in four functionals, in PySCF (46 atoms): 11,077 s on 32 vCPUs (AMD EPYC).", "ωB97X-D3(BJ) relaxation of a complex, its vibrations, and single points in four functionals, in PySCF (46 atoms): 14,260 s on 32 vCPUs (AMD EPYC).", "search for a reaction's path, with the learned potential OrbMol-v2 (46 atoms): 2,835 s on 32 vCPUs (AMD EPYC).", "search for forms with a further donor on the metal, with the learned potential OrbMol-v2 (29 atoms): 37 s on 8 vCPUs (Intel Xeon)."]}